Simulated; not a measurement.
{"series": "Guests between the atoms in GaAlAs2 (P-4m2)", "what_changes": "the guest", "about": "These values are gathered from the members' own records, and the series may have further members that aren't given here. A pair of members is compared in the methods that have both. The methods disagree on it if two put it in opposite orders, each by more than any stated margin, and it's otherwise too close to tell if one is within that margin. Signs are counted likewise. A percentage is null where the mean size is within the margin. Agreement between methods doesn't show that they're right.", "quantities": [{"quantity": "the donor level, at which it stops being positive, in eV below the conduction-band bottom", "methods_and_checks": ["Each member is one guest atom in a supercell at one k-point, corrected for the cell's size, and usually by a larger cell in r²SCAN, which in narrow gaps has four. With VASP its structures were searched for in PBEsol and relaxed in r²SCAN, with rVV10 where that is named. The hybrids HSE06 and DD-RSH-CAM, in our DFT code, start mainly from those and from each other's, and r²SCAN's levels are set against HSE06's band edges, so the three aren't independent. Spin–orbit coupling is left out. Where an element has several sites, members may be on different ones. A value that isn't settled is left out, and the members' own records have further doubts. On 104 measured levels r²SCAN was 14% of the gap off on average, which passed our mark. It missed on 3d metals on a site and in Ge. On 105 measured levels HSE06 was 13% of the gap off on average, which passed our mark. It missed on 3d metals on a site, on interstitials and in Ge. On 98 measured levels DD-RSH-CAM was 16% of the gap off on average, which passed our mark. It missed on 3d metals on a site, on interstitials, in Ge, on single acceptors, on interstitial hydrogen and on 3d metals. The tests of the method as it's run here weren't blind: the calculation, and our rules for which values count, were refined after results on those cases had been seen, though nothing was fitted to them. In earlier blind tests against measurement, all three passed our mark on hydrogen and missed it on single donors, and r²SCAN passed it on 3d metals and missed it on single acceptors. A level in the gap is never negative, so the tally of signs says nothing here."], "members": [{"member": "H", "note": "It is (+1/−1) in each method.", "r²SCAN": 0.97, "HSE06": 0.94, "DD-RSH-CAM": 1.08}, {"member": "Li", "note": "A hydrogen-like model gives it in each method.", "r²SCAN": 0.02, "HSE06": 0.02, "DD-RSH-CAM": 0.02}, {"member": "B", "note": "It is (+1/−1) in HSE06. HSE06 isn't given the part of the larger supercell's change that it has already gained. It was also given starting structures that our other runs suggested, which other members may have lacked. At a charge of +3 it has taken one Al's site in r²SCAN, so the atom without a site is the host's.", "r²SCAN": 0.72, "HSE06": 0.55, "DD-RSH-CAM": 0.66}, {"member": "C", "r²SCAN": 1.41, "HSE06": 1.41, "DD-RSH-CAM": 1.53}, {"member": "N", "r²SCAN": 1.73, "HSE06": 1.79, "DD-RSH-CAM": 1.88}, {"member": "O", "note": "None is counted, though there may be one, in each method."}, {"member": "F", "note": "It is (+1/−1) in each method.", "r²SCAN": 1.7, "HSE06": 1.64, "DD-RSH-CAM": 1.75}, {"member": "Na", "note": "A hydrogen-like model gives it in HSE06. None is counted, though there may be one, in r²SCAN and DD-RSH-CAM.", "HSE06": 0.02}, {"member": "Mg", "note": "It is (+2/0) in each method. At a charge of 0 it has taken one Ga's site in r²SCAN, so the atom without a site is the host's.", "r²SCAN": 0.69, "HSE06": 0.66, "DD-RSH-CAM": 0.75}, {"member": "Si", "note": "It is (+2/0) in each method. It was also given starting structures that our other runs suggested, which other members may have lacked. At a charge of +4 it has taken one Al's site in r²SCAN, so the atom without a site is the host's. At a charge of +2 it has taken one Ga's site in r²SCAN, so the atom without a site is the host's. At a charge of −2 it has taken one As's site in r²SCAN, so the atom without a site is the host's.", "r²SCAN": 0.88, "HSE06": 0.87, "DD-RSH-CAM": 1.0}, {"member": "P", "note": "It is (+1/−1) in HSE06 and DD-RSH-CAM.", "r²SCAN": 1.07, "HSE06": 1.0, "DD-RSH-CAM": 1.1}, {"member": "Cl", "note": "It is (+1/−1) in each method.", "r²SCAN": 0.9, "HSE06": 0.88, "DD-RSH-CAM": 1.01}, {"member": "Ar", "note": "None was found in each method."}, {"member": "K", "note": "None is counted, though there may be one, in each method."}, {"member": "Ti", "note": "A spread carrier makes it less sure in DD-RSH-CAM. It isn't settled in r²SCAN and HSE06.", "DD-RSH-CAM": 0.05}, {"member": "Cr", "note": "It isn't settled in HSE06 and DD-RSH-CAM.", "r²SCAN": 0.03}, {"member": "Mn", "note": "It is (+2/0) in HSE06 and DD-RSH-CAM. It was also given starting structures that our other runs suggested, which other members may have lacked. At a charge of 0 and −1 it has taken one Ga's site in r²SCAN, so the atom without a site is the host's.", "r²SCAN": 0.56, "HSE06": 0.65, "DD-RSH-CAM": 0.77}, {"member": "Fe", "note": "A spread carrier makes it less sure in DD-RSH-CAM.", "r²SCAN": 0.69, "HSE06": 0.2, "DD-RSH-CAM": 0.07}, {"member": "Co", "note": "It isn't settled in HSE06 and DD-RSH-CAM.", "r²SCAN": 0.21}, {"member": "Ni", "note": "It isn't settled in DD-RSH-CAM.", "r²SCAN": 1.41, "HSE06": 1.16}, {"member": "Cu", "note": "It is (+1/−1) in r²SCAN and HSE06. A spread carrier makes it less sure in DD-RSH-CAM. It was also given starting structures that our other runs suggested, which other members may have lacked. At a charge of −1 it has taken one Ga's site in r²SCAN, so the atom without a site is the host's.", "r²SCAN": 0.27, "HSE06": 0.18, "DD-RSH-CAM": 0.25}, {"member": "Zn", "note": "It is (+2/0) in each method. It was also given starting structures that our other runs suggested, which other members may have lacked. At a charge of 0 it has taken one Ga's site in r²SCAN, so the atom without a site is the host's.", "r²SCAN": 1.0, "HSE06": 0.95, "DD-RSH-CAM": 1.01}, {"member": "Mo", "r²SCAN": 0.99, "HSE06": 0.94, "DD-RSH-CAM": 1.03}, {"member": "Ru", "r²SCAN": 1.07, "HSE06": 1.07, "DD-RSH-CAM": 1.31}, {"member": "Pd", "r²SCAN": 1.68, "HSE06": 1.76, "DD-RSH-CAM": 1.84}, {"member": "Ag", "note": "It is (+1/−1) in each method. At a charge of −1 it has taken one Ga's site in r²SCAN, so the atom without a site is the host's.", "r²SCAN": 0.34, "HSE06": 0.29, "DD-RSH-CAM": 0.34}, {"member": "Ta", "r²SCAN": 0.58, "HSE06": 0.52, "DD-RSH-CAM": 0.62}, {"member": "W", "r²SCAN": 0.93, "HSE06": 0.88, "DD-RSH-CAM": 1.0}, {"member": "Pt", "note": "It isn't settled in HSE06 and DD-RSH-CAM.", "r²SCAN": 1.58}, {"member": "Au", "note": "It is (+1/−1) in each method.", "r²SCAN": 0.57, "HSE06": 0.55, "DD-RSH-CAM": 0.63}], "agreement": {"margin": 0.05, "all methods": {"on_each_member's_sign": {"agree": 21, "disagree": 0, "too_close_to_tell": 1}, "on_each_pair's_order": {"agree": 195, "disagree": 6, "too_close_to_tell": 30}}, "HSE06 against r²SCAN": {"on_each_member's_sign": {"agree": 21, "disagree": 0, "too_close_to_tell": 1}, "on_each_pair's_order": {"agree": 203, "disagree": 5, "too_close_to_tell": 23}, "mean_difference": -0.0577, "mean_absolute_difference_as_percent_of_the_mean_size": 8.6, "mean_absolute_difference_in_changes_between_members_as_percent_of_their_mean_size": 21.4}, "DD-RSH-CAM against r²SCAN": {"on_each_member's_sign": {"agree": 20, "disagree": 0, "too_close_to_tell": 1}, "on_each_pair's_order": {"agree": 176, "disagree": 6, "too_close_to_tell": 28}, "mean_difference": 0.0419, "mean_absolute_difference_as_percent_of_the_mean_size": 12.1, "mean_absolute_difference_in_changes_between_members_as_percent_of_their_mean_size": 28.1}}}, {"quantity": "the acceptor level, at which it turns negative, in eV above the valence-band top", "methods_and_checks": ["Each member is one guest atom in a supercell at one k-point, corrected for the cell's size, and usually by a larger cell in r²SCAN, which in narrow gaps has four. With VASP its structures were searched for in PBEsol and relaxed in r²SCAN, with rVV10 where that is named. The hybrids HSE06 and DD-RSH-CAM, in our DFT code, start mainly from those and from each other's, and r²SCAN's levels are set against HSE06's band edges, so the three aren't independent. Spin–orbit coupling is left out. Where an element has several sites, members may be on different ones. A value that isn't settled is left out, and the members' own records have further doubts. On 104 measured levels r²SCAN was 14% of the gap off on average, which passed our mark. It missed on 3d metals on a site and in Ge. On 105 measured levels HSE06 was 13% of the gap off on average, which passed our mark. It missed on 3d metals on a site, on interstitials and in Ge. On 98 measured levels DD-RSH-CAM was 16% of the gap off on average, which passed our mark. It missed on 3d metals on a site, on interstitials, in Ge, on single acceptors, on interstitial hydrogen and on 3d metals. The tests of the method as it's run here weren't blind: the calculation, and our rules for which values count, were refined after results on those cases had been seen, though nothing was fitted to them. In earlier blind tests against measurement, all three passed our mark on hydrogen and missed it on single donors, and r²SCAN passed it on 3d metals and missed it on single acceptors. A level in the gap is never negative, so the tally of signs says nothing here."], "members": [{"member": "H", "note": "It is (+1/−1) in each method.", "r²SCAN": 0.88, "HSE06": 0.9, "DD-RSH-CAM": 0.93}, {"member": "Li", "note": "None was found in each method."}, {"member": "B", "note": "It is (+1/−1) in HSE06. HSE06 isn't given the part of the larger supercell's change that it has already gained. It was also given starting structures that our other runs suggested, which other members may have lacked. At a charge of +3 it has taken one Al's site in r²SCAN, so the atom without a site is the host's.", "r²SCAN": 1.26, "HSE06": 1.29, "DD-RSH-CAM": 1.36}, {"member": "C", "r²SCAN": 1.35, "HSE06": 1.22, "DD-RSH-CAM": 1.3}, {"member": "N", "r²SCAN": 0.95, "HSE06": 0.96, "DD-RSH-CAM": 1.03}, {"member": "O", "note": "It is (0/−2) in each method.", "r²SCAN": 1.1, "HSE06": 1.17, "DD-RSH-CAM": 1.22}, {"member": "F", "note": "It is (+1/−1) in each method.", "r²SCAN": 0.15, "HSE06": 0.21, "DD-RSH-CAM": 0.27}, {"member": "Na", "note": "None is counted, though there may be one, in each method."}, {"member": "Mg", "note": "None is counted, though there may be one, in each method. At a charge of 0 it has taken one Ga's site in r²SCAN, so the atom without a site is the host's."}, {"member": "Si", "note": "It is (0/−2) in each method. It was also given starting structures that our other runs suggested, which other members may have lacked. At a charge of +4 it has taken one Al's site in r²SCAN, so the atom without a site is the host's. At a charge of +2 it has taken one Ga's site in r²SCAN, so the atom without a site is the host's. At a charge of −2 it has taken one As's site in r²SCAN, so the atom without a site is the host's.", "r²SCAN": 1.48, "HSE06": 1.52, "DD-RSH-CAM": 1.65}, {"member": "P", "note": "It is (+1/−1) in HSE06 and DD-RSH-CAM.", "r²SCAN": 0.82, "HSE06": 0.85, "DD-RSH-CAM": 0.92}, {"member": "Cl", "note": "It is (+1/−1) in each method.", "r²SCAN": 0.95, "HSE06": 0.96, "DD-RSH-CAM": 1.0}, {"member": "Ar", "note": "None was found in each method."}, {"member": "K", "note": "None is counted, though there may be one, in each method."}, {"member": "Ti", "note": "None was found in DD-RSH-CAM. None is counted, though there may be one, in r²SCAN and HSE06."}, {"member": "Cr", "note": "None was found in r²SCAN. None is counted, though there may be one, in HSE06 and DD-RSH-CAM."}, {"member": "Mn", "note": "None was found in DD-RSH-CAM. None is counted, though there may be one, in HSE06. It was also given starting structures that our other runs suggested, which other members may have lacked. At a charge of 0 and −1 it has taken one Ga's site in r²SCAN, so the atom without a site is the host's.", "r²SCAN": 1.84}, {"member": "Fe", "note": "None was found in each method."}, {"member": "Co", "note": "None is counted, though there may be one, in HSE06 and DD-RSH-CAM.", "r²SCAN": 1.74}, {"member": "Ni", "note": "None was found in r²SCAN and HSE06. It isn't settled in DD-RSH-CAM."}, {"member": "Cu", "note": "It is (+1/−1) in r²SCAN and HSE06. A spread carrier makes it less sure in DD-RSH-CAM. It was also given starting structures that our other runs suggested, which other members may have lacked. At a charge of −1 it has taken one Ga's site in r²SCAN, so the atom without a site is the host's.", "r²SCAN": 1.58, "HSE06": 1.67, "DD-RSH-CAM": 1.86}, {"member": "Zn", "note": "None is counted, though there may be one, in each method. It was also given starting structures that our other runs suggested, which other members may have lacked. At a charge of 0 it has taken one Ga's site in r²SCAN, so the atom without a site is the host's."}, {"member": "Mo", "note": "None was found in each method."}, {"member": "Ru", "note": "It is (0/−2) in r²SCAN. None was found in HSE06 and DD-RSH-CAM.", "r²SCAN": 1.85}, {"member": "Pd", "note": "None is counted, though there may be one, in each method."}, {"member": "Ag", "note": "It is (+1/−1) in each method. At a charge of −1 it has taken one Ga's site in r²SCAN, so the atom without a site is the host's.", "r²SCAN": 1.5, "HSE06": 1.55, "DD-RSH-CAM": 1.67}, {"member": "Ta", "note": "None was found in HSE06.", "r²SCAN": 1.81, "DD-RSH-CAM": 1.89}, {"member": "W", "note": "None was found in each method."}, {"member": "Pt", "note": "None is counted, though there may be one, in each method."}, {"member": "Au", "note": "It is (+1/−1) in each method.", "r²SCAN": 1.28, "HSE06": 1.3, "DD-RSH-CAM": 1.38}], "agreement": {"margin": 0.05, "all methods": {"on_each_member's_sign": {"agree": 13, "disagree": 0}, "on_each_pair's_order": {"agree": 70, "disagree": 2, "too_close_to_tell": 6}}, "DD-RSH-CAM against r²SCAN": {"on_each_member's_sign": {"agree": 13, "disagree": 0}, "on_each_pair's_order": {"agree": 71, "disagree": 2, "too_close_to_tell": 5}, "mean_difference": 0.105, "mean_absolute_difference_as_percent_of_the_mean_size": 9.7, "mean_absolute_difference_in_changes_between_members_as_percent_of_their_mean_size": 17.3}, "HSE06 against r²SCAN": {"on_each_member's_sign": {"agree": 12, "disagree": 0}, "on_each_pair's_order": {"agree": 59, "disagree": 2, "too_close_to_tell": 5}, "mean_difference": 0.025, "mean_absolute_difference_as_percent_of_the_mean_size": 4.2, "mean_absolute_difference_in_changes_between_members_as_percent_of_their_mean_size": 12.1}}}, {"quantity": "formation energy from the elements at 0 K, with the Fermi level in mid-gap, in eV", "methods_and_checks": ["The guest comes from its element at 0 K, and any atom that it replaces returns to its own, so no compound limits their chemical potentials. The Fermi level is in the middle of HSE06's gap, and each method has its own lowest charge there. The elements have r²SCAN's structures and magnetic orders in each method, but for weak moments and moves worth under 0.05 eV, and any change that r²SCAN found in a larger supercell is added in each. Unless it's noted otherwise, the r²SCAN and rev-vdW-DF2 values are VASP's, shifted by our DFT code's difference from it on single points in r²SCAN. The HSE06 value comes from the same code and supercells as its levels, with no dispersion forces. The rev-vdW-DF2 value comes from single points in VASP on r²SCAN's structures and spins, at each charge within 0.5 eV of the lowest in r²SCAN. HSE06's and rev-vdW-DF2's formation energies haven't been checked against measurements."], "members": [{"member": "H", "r²SCAN": 1.35, "HSE06": 1.39, "rev-vdW-DF2": 1.2}, {"member": "Li", "r²SCAN": -0.42, "HSE06": -0.4, "rev-vdW-DF2": -0.34}, {"member": "B", "note": "HSE06 isn't given the part of the larger supercell's change that it has already gained. It was also given starting structures that our other runs suggested, which other members may have lacked. At a charge of +3 it has taken one Al's site in r²SCAN, so the atom without a site is the host's.", "r²SCAN": 4.06, "HSE06": 4.01, "rev-vdW-DF2": 3.67}, {"member": "C", "note": "The charge in mid-gap is 0 in r²SCAN, 0 in HSE06, −1 in rev-vdW-DF2.", "r²SCAN": 4.37, "HSE06": 4.61, "rev-vdW-DF2": 4.4}, {"member": "N", "note": "The charge in mid-gap is 0 in r²SCAN, 0 in HSE06, −1 in rev-vdW-DF2.", "r²SCAN": 1.77, "HSE06": 2.03, "rev-vdW-DF2": 1.66}, {"member": "O", "r²SCAN": -1.52, "HSE06": -1.35, "rev-vdW-DF2": -1.54}, {"member": "F", "r²SCAN": -3.01, "HSE06": -2.76, "rev-vdW-DF2": -2.98}, {"member": "Na", "r²SCAN": 0.73, "HSE06": 0.87, "rev-vdW-DF2": 0.87}, {"member": "Mg", "note": "At a charge of 0 it has taken one Ga's site in r²SCAN, so the atom without a site is the host's.", "r²SCAN": 1.28, "HSE06": 1.32, "rev-vdW-DF2": 1.35}, {"member": "Si", "note": "It was also given starting structures that our other runs suggested, which other members may have lacked. At a charge of +4 it has taken one Al's site in r²SCAN, so the atom without a site is the host's. At a charge of +2 it has taken one Ga's site in r²SCAN, so the atom without a site is the host's. At a charge of −2 it has taken one As's site in r²SCAN, so the atom without a site is the host's.", "r²SCAN": 3.96, "HSE06": 3.88, "rev-vdW-DF2": 3.47}, {"member": "P", "r²SCAN": 3.04, "HSE06": 3.06, "rev-vdW-DF2": 2.76}, {"member": "Cl", "r²SCAN": 1.71, "HSE06": 1.83, "rev-vdW-DF2": 1.44}, {"member": "Ar", "r²SCAN": 4.69, "HSE06": 4.75, "rev-vdW-DF2": 4.3}, {"member": "K", "r²SCAN": 2.6, "HSE06": 2.76, "rev-vdW-DF2": 2.44}, {"member": "Ti", "r²SCAN": 1.33, "rev-vdW-DF2": 1.65}, {"member": "Cr", "r²SCAN": 1.82, "rev-vdW-DF2": 2.3}, {"member": "Mn", "note": "The charge in mid-gap is +2 in r²SCAN, +2 in HSE06, +1 in rev-vdW-DF2. HSE06's value rests on elemental Mn, and a hybrid is poorly suited to a magnetic metal. It was also given starting structures that our other runs suggested, which other members may have lacked. At a charge of 0 and −1 it has taken one Ga's site in r²SCAN, so the atom without a site is the host's.", "r²SCAN": 1.64, "HSE06": 1.11, "rev-vdW-DF2": 2.19}, {"member": "Fe", "note": "The charge in mid-gap is +1 in r²SCAN, +1 in HSE06, 0 in rev-vdW-DF2. HSE06's value rests on elemental Fe, and a hybrid is poorly suited to a magnetic metal.", "r²SCAN": 2.27, "HSE06": 1.67, "rev-vdW-DF2": 2.45}, {"member": "Co", "r²SCAN": 1.74, "rev-vdW-DF2": 2.12}, {"member": "Ni", "note": "HSE06's value rests on elemental Ni, and a hybrid is poorly suited to a magnetic metal.", "r²SCAN": 1.46, "HSE06": 1.2, "rev-vdW-DF2": 1.37}, {"member": "Cu", "note": "It was also given starting structures that our other runs suggested, which other members may have lacked. At a charge of −1 it has taken one Ga's site in r²SCAN, so the atom without a site is the host's.", "r²SCAN": 1.52, "HSE06": 1.25, "rev-vdW-DF2": 1.5}, {"member": "Zn", "note": "It was also given starting structures that our other runs suggested, which other members may have lacked. At a charge of 0 it has taken one Ga's site in r²SCAN, so the atom without a site is the host's.", "r²SCAN": 2.21, "HSE06": 2.18, "rev-vdW-DF2": 1.94}, {"member": "Mo", "note": "HSE06's value rests on elemental Mo, and a hybrid is poorly suited to a metal with partly filled d bands.", "r²SCAN": 3.26, "HSE06": 3.12, "rev-vdW-DF2": 3.27}, {"member": "Ru", "note": "The charge in mid-gap is 0 in r²SCAN, 0 in HSE06, +1 in rev-vdW-DF2. HSE06's value rests on elemental Ru, and a hybrid is poorly suited to a metal with partly filled d bands.", "r²SCAN": 2.52, "HSE06": 2.08, "rev-vdW-DF2": 2.79}, {"member": "Pd", "note": "HSE06's value rests on elemental Pd, and a hybrid is poorly suited to a metal with partly filled d bands.", "r²SCAN": 1.09, "HSE06": 0.65, "rev-vdW-DF2": 1.02}, {"member": "Ag", "note": "At a charge of −1 it has taken one Ga's site in r²SCAN, so the atom without a site is the host's.", "r²SCAN": 2.08, "HSE06": 1.97, "rev-vdW-DF2": 2.02}, {"member": "Ta", "note": "HSE06's value rests on elemental Ta, and a hybrid is poorly suited to a metal with partly filled d bands.", "r²SCAN": 3.71, "HSE06": 3.63, "rev-vdW-DF2": 3.8}, {"member": "W", "note": "The charge in mid-gap is 0 in r²SCAN, +1 in HSE06, 0 in rev-vdW-DF2. HSE06's value rests on elemental W, and a hybrid is poorly suited to a metal with partly filled d bands.", "r²SCAN": 4.62, "HSE06": 4.55, "rev-vdW-DF2": 4.52}, {"member": "Pt", "note": "HSE06's value rests on elemental Pt, and a hybrid is poorly suited to a metal with partly filled d bands.", "r²SCAN": 1.54, "HSE06": 1.27, "rev-vdW-DF2": 1.63}, {"member": "Au", "r²SCAN": 2.43, "HSE06": 2.39, "rev-vdW-DF2": 2.43}], "agreement": {"margin": 0.1, "all methods": {"on_each_member's_sign": {"agree": 30, "disagree": 0}, "on_each_pair's_order": {"agree": 372, "disagree": 29, "too_close_to_tell": 34}}, "rev-vdW-DF2 against r²SCAN": {"on_each_member's_sign": {"agree": 30, "disagree": 0}, "on_each_pair's_order": {"agree": 390, "disagree": 12, "too_close_to_tell": 33}, "mean_difference": -0.005, "mean_absolute_difference_as_percent_of_the_mean_size": 8.0, "mean_absolute_difference_in_changes_between_members_as_percent_of_their_mean_size": 15.5}, "HSE06 against r²SCAN": {"on_each_member's_sign": {"agree": 27, "disagree": 0}, "on_each_pair's_order": {"agree": 320, "disagree": 11, "too_close_to_tell": 20}, "mean_difference": -0.07, "mean_absolute_difference_as_percent_of_the_mean_size": 7.6, "mean_absolute_difference_in_changes_between_members_as_percent_of_their_mean_size": 13.7}}}, {"quantity": "its charge with the Fermi level in mid-gap", "methods_and_checks": ["Each member is one guest atom in a supercell at one k-point, corrected for the cell's size, and usually by a larger cell in r²SCAN, which in narrow gaps has four. With VASP its structures were searched for in PBEsol and relaxed in r²SCAN, with rVV10 where that is named. The hybrids HSE06 and DD-RSH-CAM, in our DFT code, start mainly from those and from each other's, and r²SCAN's levels are set against HSE06's band edges, so the three aren't independent. Spin–orbit coupling is left out. Where an element has several sites, members may be on different ones. A value that isn't settled is left out, and the members' own records have further doubts. On 104 measured levels r²SCAN was 14% of the gap off on average, which passed our mark. It missed on 3d metals on a site and in Ge. On 105 measured levels HSE06 was 13% of the gap off on average, which passed our mark. It missed on 3d metals on a site, on interstitials and in Ge. On 98 measured levels DD-RSH-CAM was 16% of the gap off on average, which passed our mark. It missed on 3d metals on a site, on interstitials, in Ge, on single acceptors, on interstitial hydrogen and on 3d metals. The tests of the method as it's run here weren't blind: the calculation, and our rules for which values count, were refined after results on those cases had been seen, though nothing was fitted to them. In earlier blind tests against measurement, all three passed our mark on hydrogen and missed it on single donors, and r²SCAN passed it on 3d metals and missed it on single acceptors. In the tallies, a charge of 0 or two equal charges count as too close to tell."], "members": [{"member": "H", "r²SCAN": -1.0, "HSE06": -1.0, "DD-RSH-CAM": -1.0}, {"member": "Li", "r²SCAN": 1.0, "HSE06": 1.0, "DD-RSH-CAM": 1.0}, {"member": "B", "note": "HSE06 isn't given the part of the larger supercell's change that it has already gained. It was also given starting structures that our other runs suggested, which other members may have lacked. At a charge of +3 it has taken one Al's site in r²SCAN, so the atom without a site is the host's.", "r²SCAN": 1.0, "HSE06": 1.0, "DD-RSH-CAM": 1.0}, {"member": "C", "r²SCAN": 0.0, "HSE06": 0.0, "DD-RSH-CAM": 0.0}, {"member": "N", "r²SCAN": 0.0, "HSE06": 0.0, "DD-RSH-CAM": 0.0}, {"member": "O", "r²SCAN": 0.0, "HSE06": 0.0, "DD-RSH-CAM": 0.0}, {"member": "F", "r²SCAN": -1.0, "HSE06": -1.0, "DD-RSH-CAM": -1.0}, {"member": "Na", "r²SCAN": 1.0, "HSE06": 1.0, "DD-RSH-CAM": 1.0}, {"member": "Mg", "note": "At a charge of 0 it has taken one Ga's site in r²SCAN, so the atom without a site is the host's.", "r²SCAN": 2.0, "HSE06": 2.0, "DD-RSH-CAM": 2.0}, {"member": "Si", "note": "It was also given starting structures that our other runs suggested, which other members may have lacked. At a charge of +4 it has taken one Al's site in r²SCAN, so the atom without a site is the host's. At a charge of +2 it has taken one Ga's site in r²SCAN, so the atom without a site is the host's. At a charge of −2 it has taken one As's site in r²SCAN, so the atom without a site is the host's.", "r²SCAN": 2.0, "HSE06": 2.0, "DD-RSH-CAM": 2.0}, {"member": "P", "r²SCAN": -1.0, "HSE06": -1.0, "DD-RSH-CAM": -1.0}, {"member": "Cl", "r²SCAN": 1.0, "HSE06": 1.0, "DD-RSH-CAM": -1.0}, {"member": "Ar", "r²SCAN": 0.0, "HSE06": 0.0, "DD-RSH-CAM": 0.0}, {"member": "K", "r²SCAN": 1.0, "HSE06": 1.0, "DD-RSH-CAM": 1.0}, {"member": "Ti", "r²SCAN": 1.0, "DD-RSH-CAM": 1.0}, {"member": "Cr", "r²SCAN": 1.0}, {"member": "Mn", "note": "It was also given starting structures that our other runs suggested, which other members may have lacked. At a charge of 0 and −1 it has taken one Ga's site in r²SCAN, so the atom without a site is the host's.", "r²SCAN": 2.0, "HSE06": 2.0, "DD-RSH-CAM": 2.0}, {"member": "Fe", "r²SCAN": 1.0, "HSE06": 1.0, "DD-RSH-CAM": 1.0}, {"member": "Co", "r²SCAN": 1.0}, {"member": "Ni", "r²SCAN": 0.0, "HSE06": 0.0}, {"member": "Cu", "note": "It was also given starting structures that our other runs suggested, which other members may have lacked. At a charge of −1 it has taken one Ga's site in r²SCAN, so the atom without a site is the host's.", "r²SCAN": 1.0, "HSE06": 1.0, "DD-RSH-CAM": 1.0}, {"member": "Zn", "note": "It was also given starting structures that our other runs suggested, which other members may have lacked. At a charge of 0 it has taken one Ga's site in r²SCAN, so the atom without a site is the host's.", "r²SCAN": 0.0, "HSE06": 0.0, "DD-RSH-CAM": 0.0}, {"member": "Mo", "r²SCAN": 0.0, "HSE06": 0.0, "DD-RSH-CAM": 0.0}, {"member": "Ru", "r²SCAN": 0.0, "HSE06": 0.0, "DD-RSH-CAM": 0.0}, {"member": "Pd", "r²SCAN": 0.0, "HSE06": 0.0, "DD-RSH-CAM": 0.0}, {"member": "Ag", "note": "At a charge of −1 it has taken one Ga's site in r²SCAN, so the atom without a site is the host's.", "r²SCAN": 1.0, "HSE06": 1.0, "DD-RSH-CAM": 1.0}, {"member": "Ta", "r²SCAN": 1.0, "HSE06": 1.0, "DD-RSH-CAM": 1.0}, {"member": "W", "r²SCAN": 0.0, "HSE06": 1.0, "DD-RSH-CAM": 1.0}, {"member": "Pt", "r²SCAN": 0.0, "HSE06": 0.0, "DD-RSH-CAM": 0.0}, {"member": "Au", "r²SCAN": 1.0, "HSE06": 1.0, "DD-RSH-CAM": 1.0}], "agreement": {"all methods": {"on_each_member's_sign": {"agree": 16, "disagree": 1, "too_close_to_tell": 11}, "on_each_pair's_order": {"agree": 238, "disagree": 10, "too_close_to_tell": 129}}, "HSE06 against r²SCAN": {"on_each_member's_sign": {"agree": 16, "disagree": 0, "too_close_to_tell": 11}, "on_each_pair's_order": {"agree": 235, "disagree": 0, "too_close_to_tell": 116}, "mean_difference": 0.037, "mean_absolute_difference_as_percent_of_the_mean_size": 5.3, "mean_absolute_difference_in_changes_between_members_as_percent_of_their_mean_size": 8.0}, "DD-RSH-CAM against r²SCAN": {"on_each_member's_sign": {"agree": 16, "disagree": 1, "too_close_to_tell": 10}, "on_each_pair's_order": {"agree": 222, "disagree": 10, "too_close_to_tell": 119}, "mean_difference": -0.037, "mean_absolute_difference_as_percent_of_the_mean_size": 15.0, "mean_absolute_difference_in_changes_between_members_as_percent_of_their_mean_size": 23.9}}}, {"quantity": "the distance from the guest to its nearest atom at that charge, in Å", "methods_and_checks": ["It is VASP's, in the first supercell, after a search in PBEsol, and wasn't checked against measurement. Each functional relaxes from the last one's structure, and stops once it's predicted to gain under 8 meV more (16 in r²SCAN, after its first step), so distances may be a few hundredths of an Å off its own minimum, or still the last one's."], "members": [{"member": "H", "r²SCAN": 1.79}, {"member": "Li", "r²SCAN": 2.48}, {"member": "B", "note": "HSE06 isn't given the part of the larger supercell's change that it has already gained. It was also given starting structures that our other runs suggested, which other members may have lacked. At a charge of +3 it has taken one Al's site in r²SCAN, so the atom without a site is the host's.", "r²SCAN": 1.97}, {"member": "C", "r²SCAN": 1.85}, {"member": "N", "r²SCAN": 1.83}, {"member": "O", "r²SCAN": 1.71}, {"member": "F", "r²SCAN": 1.93}, {"member": "Na", "r²SCAN": 2.63}, {"member": "Mg", "note": "At a charge of 0 it has taken one Ga's site in r²SCAN, so the atom without a site is the host's.", "r²SCAN": 2.53}, {"member": "Si", "note": "It was also given starting structures that our other runs suggested, which other members may have lacked. At a charge of +4 it has taken one Al's site in r²SCAN, so the atom without a site is the host's. At a charge of +2 it has taken one Ga's site in r²SCAN, so the atom without a site is the host's. At a charge of −2 it has taken one As's site in r²SCAN, so the atom without a site is the host's."}, {"member": "P", "r²SCAN": 2.26}, {"member": "Cl", "r²SCAN": 2.2}, {"member": "Ar", "r²SCAN": 2.55}, {"member": "K", "r²SCAN": 2.7}, {"member": "Ti", "r²SCAN": 2.59}, {"member": "Cr", "r²SCAN": 2.54}, {"member": "Mn", "note": "It was also given starting structures that our other runs suggested, which other members may have lacked. At a charge of 0 and −1 it has taken one Ga's site in r²SCAN, so the atom without a site is the host's.", "r²SCAN": 2.5}, {"member": "Fe", "r²SCAN": 2.52}, {"member": "Co", "r²SCAN": 2.53}, {"member": "Ni", "r²SCAN": 2.37}, {"member": "Cu", "note": "It was also given starting structures that our other runs suggested, which other members may have lacked. At a charge of −1 it has taken one Ga's site in r²SCAN, so the atom without a site is the host's.", "r²SCAN": 2.5}, {"member": "Zn", "note": "It was also given starting structures that our other runs suggested, which other members may have lacked. At a charge of 0 it has taken one Ga's site in r²SCAN, so the atom without a site is the host's."}, {"member": "Mo", "r²SCAN": 2.52}, {"member": "Ru", "r²SCAN": 2.53}, {"member": "Pd", "r²SCAN": 2.58}, {"member": "Ag", "note": "At a charge of −1 it has taken one Ga's site in r²SCAN, so the atom without a site is the host's.", "r²SCAN": 2.59}, {"member": "Ta", "r²SCAN": 2.56}, {"member": "W", "r²SCAN": 2.52}, {"member": "Pt", "r²SCAN": 2.39}, {"member": "Au", "r²SCAN": 2.53}]}]}